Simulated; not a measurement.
{"formula": "CaNiAu", "space_group": "Imma", "property": "plasma frequency and Fermi velocity", "method": {"name": "r²SCAN", "program": "The DFT code and BoltzTraP2 26.3.1", "known_error": "In our tests on 28 metals, its plasma frequencies missed the measured ones by 13% in the median and were mostly too high, most of all in the magnets Fe and FeSn, at 1.7 and 2.6 times the measured."}, "notes": ["BoltzTraP2 interpolated the bands from 749 irreducible k-points. The sums over the Fermi surface are at 300 K, without spin–orbit coupling. The plasma frequency is Drude's, unscreened. All electrons are taken to have one mean free path λ, which isn't calculated. Correlations that make electrons heavier are left out."], "structure": {"cell": {"a": 5.628, "b": 5.225, "c": 7.32}, "sites": [["Ca", "4e", 0, 0.25, 0.6346], ["Ni", "4a", 0, 0, 0], ["Au", "4c", 0.25, 0.25, 0.25]], "relaxed_in": "r²SCAN", "starting_structure": "a guess, made by putting other elements into a known structure and scaling its cell"}, "values": {"plasma_frequency_eV": 3.42, "rms_fermi_velocity_1e5_m_per_s": 4.59, "resistivity_times_mean_free_path_1e-16_ohm_m2": 20.2, "lowest_plasma_frequency_eV": 3.18, "highest_plasma_frequency_eV": 3.73, "resistivity_times_mean_free_path_along_best_axis_1e-16_ohm_m2": 17.9, "resistivity_times_mean_free_path_along_worst_axis_1e-16_ohm_m2": 21.7}, "ground_state": {"method": "r²SCAN", "program": "dft", "energy_above_hull_meV_per_atom": 132, "magnetic_order": "none"}, "notes_on_the_results": {"notes": ["The plasma frequency is 3.73 eV along a, 3.33 along c and 3.18 along b, with a root mean square of 3.42. On their own k-mesh, these sums have 0.38 states per eV and atom at the Fermi level.", "The resistivity times λ is 17.9 × 10⁻¹⁶ Ω m² along a, 21.4 along c and 21.7 along b, with a harmonic mean of 20.2."]}, "run_times": {"this_property": ["r²SCAN single point with band energies (6 atoms, 432 k-points, bands at 115 k-points): 16 s on 4 vCPUs (AMD EPYC).", "r²SCAN single point with band energies, 4 runs (6 atoms, 432 k-points): from 10 s (bands at 320 k-points) to 11 s (bands at 749 k-points) on 16 vCPUs (AMD EPYC), summing to 43 s.", "BoltzTraP2, band interpolation and Boltzmann transport, 3 runs (6 atoms, 7 bands): from 6 s (115 irreducible k-points) to 6 s (749 irreducible k-points) on 4 vCPUs (AMD EPYC), summing to 18 s.", "Together these used 14 vCPU-minutes."]}}